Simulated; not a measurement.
{"series": "Slip in wurtzite SiC", "what_changes": "the fault or slip", "about": "These values are gathered from the members' own records, and the series may have further members that aren't given here. A pair of members is compared in the methods that have both. The methods disagree on it if two put it in opposite orders, each by more than any stated margin, and it's otherwise too close to tell if one is within that margin. Signs are counted likewise. A percentage is null where the mean size is within the margin. Agreement between methods doesn't show that they're right.", "quantities": [{"quantity": "the highest energy on the straight path, in mJ/m²", "methods_and_checks": ["r²SCAN relaxed a member in the DFT code, with plane waves and PAW, and any other functional is a single point on that structure, scaled to its own volume but for HSE06 and TASK. The energy of slip hasn't been checked against measurements."], "members": [{"member": "slip by 1/3[-1 -1 2 3] on (1 1 -2 2)", "r2SCAN": 5277.0, "HSE06": 5430.0, "PBEsol": 5018.0, "LDA": 5183.0}, {"member": "slip by 1/3[-1 2 -1 0] on (1 0 -1 0)", "r2SCAN": 4264.0, "HSE06": 4346.0, "PBEsol": 3847.0, "LDA": 3970.0}, {"member": "slip by 1/3[-1 2 -1 0] on (1 0 -1 0), between its closer planes", "r2SCAN": 4443.0, "HSE06": 4743.0, "PBEsol": 4285.0, "LDA": 4424.0}, {"member": "slip by 1/3[1 -1 0 0] on (0 0 0 1), in the glide set", "r2SCAN": 3107.0, "HSE06": 3182.0, "PBEsol": 2990.0, "LDA": 3083.0}, {"member": "slip by 1/3[2 -1 -1 0] on (0 0 0 1), in the shuffle set", "r2SCAN": 4259.0, "HSE06": 4326.0, "PBEsol": 3851.0, "LDA": 3977.0}, {"member": "slip by [0 0 0 1] on (1 0 -1 0)", "r2SCAN": 4646.0, "HSE06": 4913.0, "PBEsol": 4355.0, "LDA": 4492.0}], "agreement": {"margin": 5.0, "all methods": {"on_each_member's_sign": {"agree": 6, "disagree": 0}, "on_each_pair's_order": {"agree": 14, "disagree": 1}}, "HSE06 against r2SCAN": {"on_each_member's_sign": {"agree": 6, "disagree": 0}, "on_each_pair's_order": {"agree": 14, "disagree": 0, "too_close_to_tell": 1}, "mean_difference": 157.0, "mean_absolute_difference_as_percent_of_the_mean_size": 3.6, "mean_absolute_difference_in_changes_between_members_as_percent_of_their_mean_size": 14.9}, "PBEsol against r2SCAN": {"on_each_member's_sign": {"agree": 6, "disagree": 0}, "on_each_pair's_order": {"agree": 14, "disagree": 0, "too_close_to_tell": 1}, "mean_difference": -275.0, "mean_absolute_difference_as_percent_of_the_mean_size": 6.3, "mean_absolute_difference_in_changes_between_members_as_percent_of_their_mean_size": 18.7}, "LDA against r2SCAN": {"on_each_member's_sign": {"agree": 6, "disagree": 0}, "on_each_pair's_order": {"agree": 14, "disagree": 0, "too_close_to_tell": 1}, "mean_difference": -144.0, "mean_absolute_difference_as_percent_of_the_mean_size": 3.3, "mean_absolute_difference_in_changes_between_members_as_percent_of_their_mean_size": 18.1}}}, {"quantity": "the highest energy on the path that relaxes sideways, in mJ/m²", "methods_and_checks": ["r²SCAN relaxed a member in the DFT code, with plane waves and PAW, and any other functional is a single point on that structure, scaled to its own volume but for HSE06 and TASK. The energy of slip hasn't been checked against measurements."], "members": [{"member": "slip by 1/3[-1 -1 2 3] on (1 1 -2 2)", "r2SCAN": 5080.0, "HSE06": 5217.0, "PBEsol": 4866.0, "LDA": 5029.0}, {"member": "slip by 1/3[-1 2 -1 0] on (1 0 -1 0), between its closer planes", "r2SCAN": 3872.0, "HSE06": 4124.0, "PBEsol": 3793.0, "LDA": 3920.0}, {"member": "slip by 1/3[2 -1 -1 0] on (0 0 0 1), in the shuffle set", "r2SCAN": 3973.0, "HSE06": 4040.0, "PBEsol": 3573.0, "LDA": 3690.0}], "agreement": {"margin": 5.0, "all methods": {"on_each_member's_sign": {"agree": 3, "disagree": 0}, "on_each_pair's_order": {"agree": 2, "disagree": 1}}, "HSE06 against r2SCAN": {"on_each_member's_sign": {"agree": 3, "disagree": 0}, "on_each_pair's_order": {"agree": 2, "disagree": 1}, "mean_difference": 152.0, "mean_absolute_difference_as_percent_of_the_mean_size": 3.5, "mean_absolute_difference_in_changes_between_members_as_percent_of_their_mean_size": 15.3}, "PBEsol against r2SCAN": {"on_each_member's_sign": {"agree": 3, "disagree": 0}, "on_each_pair's_order": {"agree": 2, "disagree": 1}, "mean_difference": -231.0, "mean_absolute_difference_as_percent_of_the_mean_size": 5.4, "mean_absolute_difference_in_changes_between_members_as_percent_of_their_mean_size": 26.6}, "LDA against r2SCAN": {"on_each_member's_sign": {"agree": 3, "disagree": 0}, "on_each_pair's_order": {"agree": 2, "disagree": 1}, "mean_difference": -95.3, "mean_absolute_difference_as_percent_of_the_mean_size": 3.0, "mean_absolute_difference_in_changes_between_members_as_percent_of_their_mean_size": 27.4}}}]}